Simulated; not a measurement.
{"property": "cleavage with guests", "host": "Co", "host_structure": "hcp", "plane": "(0 0 0 1)", "guest": "Mo on Co sites", "coverage": "4.78 per nm², which is 1 in 4 of the plane's own cells", "series": ["The cleavage of hcp Co on (0 0 0 1), with guests on Co sites, 1 in 4 cells", "The cleavage of hcp Co on (0 0 0 1), with Mo on Co sites"], "definition": "The guests lie in an ordered sheet at the cut. The work of separation is the energy to part the crystal at a cut, per unit area, and so is the sum of the two new faces' energies. The rigid one moves the two sides apart with no atom relaxed, and the traction is its slope with the opening. The relaxed work's change for each guest is the guest's energy on the new face less that in the crystal, which is the segregation energy in Rice and Wang's theory of embrittlement. A negative one weakens the crystal. The number of guests is fixed, as in a fast fracture, and every cell is neutral. The relaxed work takes them from their lowest form in the crystal to their lowest on a face, and the rigid one parts the crystal as it has relaxed around them. The rigid values are those of one cut. The cut one layer further along, or one that leaves the guests on the other half, can be weaker. Other defects of the same atoms in the crystal, such as an interstitial guest beside a vacancy, weren't searched, and may be lower. The z axis is the plane's normal, so a slab's upper face is (0 0 0 1).", "method": "PBEsol in VASP 6.6.1 (a patched build), on 32 sites that are 15.9 Å thick, in a cell of 4.91 × 4.91 Å at 60°, with about 12.5 Å of vacuum once they're apart. The learned potential PET-OMat ranked the plane's cuts, of which PBEsol's lowest was taken, and searched the clean faces for a reconstruction in this cell. It then relaxed the guest from the faces' outermost Co sites, and from each sort of Co site in the crystal, in 22 relaxations. PBEsol relaxed the lowest forms, and every value and structure here is DFT's. In the crystal the plane's lattice and the cell's lean were held, and its height relaxed on the coarser mesh, so the traction at no opening isn't quite zero. The guest was given no moment of its own in its relaxations. Proposed forms in which a layer peels off, or a whole dense plane of a clean face slides onto other sites, were left out, since in a metastable crystal they begin another phase. The slab's middle, with 8 of its atoms, was held as in the crystal. The rest was relaxed on 36 k-points, and the energy is on 81 k-points, with Methfessel–Paxton smearing of 0.16 eV and, where its faces differ, a dipole correction. A relaxation had that only if the slab has a gap and its two vacuum levels differ by over 1 eV. The closed cell has the same points in the plane, and its cut was opened by lengthening its third vector, with fewer points along that as it opens, which can move the curve's tail by up to 3% of the work. All values are from plane waves to 600 eV and the PAW datasets Co_sv_GW and Mo_sv_GW. Stresses were corrected for the basis's Pulay stress. The runs had collinear spin, from a ferromagnetic start. r²SCAN, RPBE and r²SCAN+rVV10 repeated the key energies, and the traction at PBEsol's peak, as single points on its structures, strained to their own lattices, but for r²SCAN+rVV10, which is on r²SCAN's. The other functionals had the starting moments of PBEsol's magnetic states, and tried no others. Bader's charges are from critic2. Neighbours are listed out to 2.98 Å, or to 1.22 times the nearest one's distance if that is more, and gaps are those on the k-mesh. There is no spin–orbit coupling, zero-point motion or temperature.", "known_errors": "On the cases calculated so far, the main method missed its check against published measurements, most of them taken from abstracts or at second hand: against solutes' measured enthalpies of segregation to elements' surfaces, the sign was right in 63 of 69. The size was off by 85% (0.33 eV) at the median of 30, and typically 1.7 times the measured one, and the order was right in 87% of the pairs whose measurements differ by over 30%. In a few tests, a finer k-mesh, a thicker slab or single points in a second code, our DFT code, moved a guest's change in the relaxed work by about 0.01 eV, or under 1% of its cell's work. A harder search of 9 random cases moved none by over 0.01 eV. Those forms are included, but a face, or a guest on a site, may have a lower one too. The changes in the rigid work and the traction depend far more on the guest's form, and on how it lies to the cut: with N in AlN, two equally low forms give the first as 0.0 and −1.0 eV. r²SCAN overstates ferromagnetic metals' moments, so PBEsol is the main method here.", "change_in_the_relaxed_work_eV_per_guest": {"PBEsol": 0.15, "r2SCAN": 0.04, "RPBE": 0.16, "r2SCAN+rVV10": 0.06}, "agreement_on_that_change": "The methods agree on the sign. They span 0.12 eV, or 117% of their mean size.", "change_in_the_relaxed_work_percent": {"PBEsol": 2.2, "r2SCAN": 0.7, "RPBE": 3.1, "r2SCAN+rVV10": 0.9}, "change_in_the_rigid_work_eV_per_guest": {"PBEsol": 0.17, "r2SCAN": 0.01, "RPBE": 0.16, "r2SCAN+rVV10": 0.03}, "change_in_the_peak_traction_percent": {"PBEsol": 1.1, "r2SCAN": -3.3, "RPBE": 1.5, "r2SCAN+rVV10": -3.1}, "agreement_on_the_traction's_change": "A method is within 1.5 percentage points of zero, so the sign is unsure. The methods span 4.8 percentage points, or 213% of their mean size.", "relaxed_work_of_separation_J_per_m2": {"with_guests": {"PBEsol": 5.18, "r2SCAN": 4.42, "RPBE": 3.91, "r2SCAN+rVV10": 5.12}, "clean": {"PBEsol": 5.07, "r2SCAN": 4.38, "RPBE": 3.8, "r2SCAN+rVV10": 5.07}}, "peak_traction_GPa": {"with_guests": {"PBEsol": 36.7, "r2SCAN": 33.6, "RPBE": 29.4, "r2SCAN+rVV10": 35.7}, "clean": {"PBEsol": 36.3, "r2SCAN": 34.7, "RPBE": 28.9, "r2SCAN+rVV10": 36.9}}, "cut": {"bonds_broken_in_the_cell": "12 Co–Co of 2.44 Å", "outermost_atoms": "4 Co on both faces", "gap_between_its_atomic_planes_ang": 1.98}, "perfect_crystal_PBEsol": {"space_group": "P6_3/mmc (194)", "conventional_cell_to_which_the_indices_refer": {"a_ang": 2.457, "c_ang": 3.969, "gamma": 120.0}, "atoms": [{"element": "Co", "neighbours_ang": "6 Co at 2.439, 6 Co at 2.457", "bader_charge_e": 0.0, "moment_muB": 1.64}]}, "guest_in_the_crystal_PBEsol": {"distance_from_the_cut's_middle_ang": 1.02, "neighbours_ang": "6 Co at 2.457, 6 Co at 2.496", "bader_charge_e": 0.6, "moment_muB": -0.35, "expansion_along_the_normal_ang": 0.07, "starts_on_the_coarser_mesh": [{"start": "one of the search's", "ended": "as the one given"}], "structure": {"cell_ang": [[4.915, 0.0, 0.0], [2.457, 4.256, 0.0], [0.0, 0.0, 15.949]], "atoms_ang": ["Co -1.229 -0.729 1.043", "Co -1.229 0.709 2.995", "Co -1.229 -0.711 4.994", "Co -1.229 0.709 6.978", "Co -1.229 -0.711 8.961", "Co -1.229 0.709 10.960", "Co -1.229 -0.729 12.913", "Co 0.017 1.429 1.043", "Co -0.005 2.841 3.016", "Co 0.001 1.420 4.994", "Co 0.001 2.837 6.978", "Co 0.001 1.420 8.961", "Co -0.005 2.841 10.939", "Co 0.017 1.429 12.913", "Co 0.002 2.836 14.952", "Co 1.229 -0.709 0.986", "Co 1.229 0.703 3.016", "Co 1.229 -0.709 4.990", "Co 1.229 0.711 6.978", "Co 1.229 -0.709 8.966", "Co 1.229 0.703 10.939", "Co 1.229 -0.709 12.969", "Co 1.229 0.712 14.952", "Co 2.440 1.429 1.043", "Co 2.463 2.841 3.016", "Co 2.456 1.420 4.994", "Co 2.456 2.837 6.978", "Co 2.456 1.420 8.961", "Co 2.463 2.841 10.939", "Co 2.440 1.429 12.913", "Co 2.455 2.836 14.952", "Mo -1.229 0.709 14.952"]}}, "guest_on_a_face_PBEsol": {"face": "upper", "height_over_the_host's_outermost_atom_ang": 0.08, "neighbours_ang": "6 Co at 2.459, 3 Co at 2.487", "bader_charge_e": 0.48, "moment_muB": -0.44, "work_function_eV": 5.14, "moment_muB_per_cell": 46.67, "starts_on_the_coarser_mesh": [{"start": "one of the search's", "ended": "as the one given"}], "structure": {"cell_ang": [[4.915, 0.0, 0.0], [2.457, 4.256, 0.0], [0.0, 0.0, 26.4]], "atoms_ang": ["Co -1.229 -0.709 6.295", "Co -1.229 0.709 8.222", "Co -1.229 -0.709 10.235", "Co -1.229 0.709 12.203", "Co -1.229 -0.709 14.188", "Co -1.229 0.709 16.164", "Co -1.229 -0.719 18.149", "Co 0.000 1.419 6.295", "Co 0.000 2.837 8.223", "Co 0.000 1.419 10.235", "Co 0.000 2.837 12.203", "Co 0.000 1.419 14.188", "Co -0.003 2.839 16.157", "Co 0.008 1.423 18.149", "Co -0.004 2.839 20.106", "Co 1.228 -0.710 6.294", "Co 1.228 0.709 8.223", "Co 1.228 -0.710 10.231", "Co 1.228 0.709 12.203", "Co 1.228 -0.710 14.188", "Co 1.228 0.707 16.157", "Co 1.228 -0.710 18.180", "Co 1.228 0.705 20.106", "Co 2.457 1.419 6.295", "Co 2.457 2.837 8.223", "Co 2.457 1.419 10.235", "Co 2.457 2.837 12.203", "Co 2.457 1.419 14.188", "Co 2.459 2.839 16.157", "Co 2.449 1.423 18.149", "Co 2.461 2.839 20.106", "Mo -1.229 0.709 20.184"]}}, "clean_slab_PBEsol": {"work_function_eV": 5.13, "moment_muB_per_cell": 51.3, "largest_move_from_the_crystal's_sites_ang": 0.04}, "rigid_opening_with_guests_PBEsol": {"columns": ["opening_ang", "energy_J_per_m2", "traction_GPa", "largest_moment_muB"], "rows": ["0 | 0.0 | -0.05 | 1.65", "0.25 | 0.41 | 28.6 | 1.72", "0.45 | 1.072 | 35.9 | 1.76", "0.55 | 1.438 | 36.7 | 1.77", "0.65 | 1.802 | 36.1 | 1.77", "0.9 | 2.659 | 31.5 | 1.78", "1.4 | 3.928 | 19.2 | 1.79", "2.2 | 4.886 | 6.47 | 1.78", "apart | 5.273 | – | 1.77"]}, "rigid_opening_clean_PBEsol": {"columns": ["opening_ang", "energy_J_per_m2", "traction_GPa", "largest_moment_muB"], "rows": ["0 | 0.0 | -0.28 | 1.64", "0.25 | 0.416 | 28.7 | 1.7", "0.45 | 1.076 | 35.7 | 1.74", "0.54 | 1.403 | 36.3 | 1.75", "0.65 | 1.801 | 35.6 | 1.76", "0.9 | 2.638 | 30.7 | 1.77", "1.4 | 3.866 | 18.5 | 1.77", "2.2 | 4.782 | 6.15 | 1.76", "apart | 5.146 | – | 1.75"]}, "run_times": ["PBEsol relaxation of the crystal, in VASP (2 atoms): 621 s on 16 vCPUs (AMD EPYC).", "a search of cuts and their faces on the learned potential PET-OMat (8 atoms): 59 s on 16 vCPUs (Intel Xeon).", "PBEsol relaxation of a slab, in VASP (8 atoms): 302 s on 16 vCPUs (AMD EPYC).", "PBEsol relaxation of a slab, from a shake, in VASP (8 atoms): 1,439 s on 16 vCPUs (AMD EPYC).", "a search of faces in a wider cell on the learned potential PET-OMat (32 atoms): 174 s on 16 vCPUs (AMD EPYC).", "PBEsol relaxation of a slab, in VASP, 2 runs (32 atoms): 1,550 to 2,619 s each on 32 vCPUs (AMD EPYC).", "PBEsol relaxation of a slab, from a shake, in VASP (32 atoms): 11,668 s on 32 vCPUs (AMD EPYC).", "a search of a guest's sites on the learned potential PET-OMat (32 atoms): 61 s on 16 vCPUs (Intel Xeon).", "PBEsol single point of the closed cell, in VASP, 3 runs (32 atoms): 987 to 1,494 s each on 32 vCPUs (AMD EPYC, Intel Xeon).", "PBEsol single point of a slab, in VASP, 4 runs (32 atoms): 1,635 to 3,469 s each on 32 vCPUs (AMD EPYC, Intel Xeon).", "PBEsol single point of a partly opened cut, in VASP, 14 runs (32 atoms): 1,065 to 1,911 s each on 32 vCPUs (AMD EPYC, Intel Xeon).", "r²SCAN relaxation of the crystal, in VASP (2 atoms): 538 s on 16 vCPUs (AMD EPYC).", "r²SCAN single point of the closed cell, in VASP, 2 runs (32 atoms): 1,432 to 2,531 s each on 32 vCPUs (AMD EPYC).", "r²SCAN single point of a slab, in VASP, 4 runs (32 atoms): 1,884 to 3,454 s each on 32 vCPUs (AMD EPYC, Intel Xeon).", "r²SCAN single point of a partly opened cut, in VASP, 2 runs (32 atoms): 2,532 to 2,935 s each on 32 vCPUs (AMD EPYC, Intel Xeon).", "RPBE relaxation of the crystal, in VASP (2 atoms): 219 s on 16 vCPUs (AMD EPYC).", "RPBE single point of the closed cell, in VASP, 2 runs (32 atoms): 1,320 to 1,461 s each on 32 vCPUs (AMD EPYC).", "RPBE single point of a slab, in VASP, 4 runs (32 atoms): 1,266 to 2,780 s each on 32 vCPUs (AMD EPYC, Intel Xeon).", "RPBE single point of a partly opened cut, in VASP, 2 runs (32 atoms): 1,412 to 1,461 s each on 32 vCPUs (Intel Xeon).", "r²SCAN+rVV10 single point of the closed cell, in VASP, 2 runs (32 atoms): 2,152 to 2,423 s each on 32 vCPUs (AMD EPYC, Intel Xeon).", "r²SCAN+rVV10 single point of a slab, in VASP, 4 runs (32 atoms): 2,270 to 4,254 s each on 32 vCPUs (AMD EPYC, Intel Xeon).", "r²SCAN+rVV10 single point of a partly opened cut, in VASP, 2 runs (32 atoms): 3,358 to 4,884 s each on 32 vCPUs (AMD EPYC).", "PBEsol relaxation of the crystal with its guest, in VASP (32 atoms): 2,944 s on 32 vCPUs (AMD EPYC)."]}